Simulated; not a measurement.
{"material": "Im-3m Na(110) on Pnma BaSi₂O₅(100)", "family": "metals on semiconductors and insulators", "design": {"substrate": "BaSi2O5", "film": "Na", "fit": 1}, "method": "One abrupt interface between two stoichiometric slabs in vacuum, at 0 K, with the film strained to the substrate. Indices are on the axes of each space group's standard setting. Each crystal was relaxed beforehand in r²SCAN+rVV10 in VASP. The learned potential PET-MAD ranked its faces and endings, and with D3 chose the arrangement, and but for magnetic metals and some other magnets set the film's thinning and inner displacements and each slab's far face, which DFT holds as they are. r²SCAN+rVV10 in our DFT code (PAW, 480 eV, dipole correction) relaxed up to 6 Å on each side of the interface, and the same atoms of each slab alone, for up to three pairs of endings. The values are those of the pair with the highest work of separation less the cost of its two cuts, which is the potential's less what the bare slabs gain in DFT. Band edges are those of the unstrained bulk crystals in HSE06, plus any spin–orbit shift from r²SCAN in VASP, lined up by the atoms' potentials in each slab's middle, and followed to the interface along any field there.", "check_against_measurements": {"summary": "The barriers were compared with published measurements on 249 pairs, whatever face was measured and with a pair's two barriers related by its measured gap, and were 0.45 eV off for electrons and 0.53 for holes (root mean square), with the largest misses on wide gaps. Their differences between two substrates under one metal beat predicting none, though for electrons only narrowly without the gaps of over 5 eV, but those between two metals on one substrate didn't: they were 0.44 eV off against 0.38, though 70% of those measured at 0.2 eV or more had the right sign. The works were compared with those of 62 pairs, mostly from liquid drops on ceramics or glass and then raised by 28% (the median by which the solid metals' calculated surface energies exceed their liquids' measured surface tensions), and were 0.76 J/m² too high on average, most of all on nitrides, SiC and diamond, and their differences were worse than predicting none (1.04 against 0.54 J/m²). The dipole is unchecked. Where two metals' barriers were calculated to differ by 0.65 eV or more, the measured difference was typically a third of that, so a ranking of metals is the calculation's, and may not hold in real contacts. The 25 electron barriers that were calculated at 0.6 eV or less, with 1.5 eV or more for holes, were 0.5 eV too low on average. About a fifth of the library was added after this comparison: most of its magnets, ordered alloys and semimetals, every crystal of over 24 atoms, and those with Pr, Nd or a noble gas. Eleven electron barriers with those metals, seven of them Cr's, were then 0.77 eV off, or 0.43 without Cr on BN, which was 2.2 eV too low. Three more were stopped unfinished.", "properties": {"electron barrier": {"bar": "missed, with an error in a change of substrate of 0.63 eV, against a bar of 0.40 and 1.31 for predicting no change", "least_change_taken_as_resolved": "0.65 eV"}, "hole barrier": {"bar": "missed, with an error in a change of substrate of 0.80 eV, against a bar of 0.40 and 1.71 for predicting no change", "least_change_taken_as_resolved": "0.8 eV"}}, "failed": {"a barrier's change between two metals on one substrate": "an error of 0.44 eV, against a bar of 0.40 and 0.38 for predicting no change", "work of separation": "an error in a change of 1.04 J/m², against a bar of 0.45 and 0.54 for predicting no change"}}, "known_limit": "Against measurements of liquid metals on crystals with a gap, this method's works of separation did worse than predicting no change. They are those of ideal, clean faces, and can be many times the measured ones, above all on diamond, SiC and nitrides.", "warnings": ["Only those faces of BaSi₂O₅ that have small cells were tried, so it may have one of lower energy.", "Nothing tests how far the two crystals would react in time, or whether this interface could be grown. Other faces, endings or oxygen contents can give very different values."], "caution": "Some of these results are doubtful; see the notes after them.", "substrate": {"formula": "BaSi2O5", "space_group": "Pnma", "lattice_lengths_A": [13.518, 7.658, 4.581], "face": "(100)", "cells_in_the_ending": 1, "outer_planes_before_relaxing": "Ba, O₂ at 0.6 Å, Si₂O at 1.8 Å, O₂ at 2.4 Å", "on_the_relaxed_bare_face": "each element's outermost atom lies at a depth of 0.0 Å for Ba, 0.3 Å for O and 1.6 Å for Si", "hse06_gap_eV": 6.68, "r2scan_rvv10_gap_without_spin_orbit_coupling_eV": 5.45, "spin_orbit_coupling_included": true, "bare_ionisation_energy_eV": 6.08, "bare_electron_affinity_eV": -0.6}, "film": {"formula": "Na", "space_group": "Im-3m", "lattice_lengths_A": [4.183, 4.183, 4.183], "face": "(110)", "cells_in_the_ending": 1, "outer_planes_before_relaxing": "Na, Na at 3.0 Å", "note": "The lattice lengths are the unstrained crystal's, and the bare levels the strained film's.", "bare_work_function_eV": 2.91}, "fit": "11 cells of Na(110) on 4 of BaSi₂O₅(100), with [3-3-1] along [001], in 140.3 Å² and 236 atoms; the film is strained by +3.5% and −0.4% in the plane and −1.2% along its normal", "values": {"electron_barrier_eV": 1.28, "hole_barrier_eV": 5.4, "work_of_separation_J_per_m2": 0.39, "shortest_distance_across_A": 2.44, "interface_dipole_eV": 2.23}, "standard_errors": {}, "definitions": {"electron_barrier_eV": "The substrate's conduction edge less the Fermi level.", "hole_barrier_eV": "The Fermi level less the substrate's valence edge.", "work_of_separation_J_per_m2": "The energy to part the interface into two relaxed slabs, with the film still strained.", "shortest_distance_across_A": "The shortest distance between an atom of the substrate and one of the film.", "interface_dipole_eV": "How far joining raises the film's levels against the substrate's, from where a common vacuum level puts them."}, "search": ["the learned potential PET-MAD, with D3's dispersion, relaxed 32 placings, and has a work of separation of 0.53 J/m² for this one", "BaSi₂O₅ ends, before relaxing and in one cell of its face, in Ba, O₂ at 0.6 Å, Si₂O at 1.8 Å, O₂ at 2.4 Å"], "other_endings": [], "bonding": "shortest distance across 2.44 Å (Na–O, the film's atom first); contacts within 1.17 times their covalent radii and 0.7 Å of both atoms' shortest: Na–O 7.1 per nm² at 2.44–2.63 Å, Na–Si 5.0 per nm² at 3.03–3.18 Å, Na–Ba 6.4 per nm² at 4.11–4.42 Å", "structure": {"cell_A": [[9.161, 0.0, 0.0], [0.0, 15.316, 0.0], [0.0, 0.0, 43.2]], "symbols": "Ba O O O Si Si O O O O Si Si O O O Ba Ba O O O Si Si O O O O Si Si O O O Ba Ba O O O Si Si O O O O Si Si O O O Ba Ba O O O Si Si O O O O Si Si O O O Ba Ba O O O Si Si O O O O Si Si O O O Ba Ba O O O Si Si O O O O Si Si O O O Ba Ba O O O Si Si O O O O Si Si O O O Ba Ba O O O Si Si O O O O Si Si O O O Ba Ba O O O Si Si O O O O Si Si O O O Ba Ba O O O Si Si O O O O Si Si O O O Ba Ba O O O Si Si O O O O Si Si O O O Ba Ba O O O Si Si O O O O Si Si O O O Ba Na Na Na Na Na Na Na Na Na Na Na Na Na Na Na Na Na Na Na Na Na Na Na Na Na Na Na Na Na Na Na Na Na Na Na Na Na Na Na Na Na Na Na Na", "substrate_atoms": 192, "positions_from_the_learned_potential_A": [[3.26, 1.92, 6.72], [1.18, 3.42, 7.07], [1.18, 0.41, 7.06], [0.2, 5.74, 8.04], [0.65, 7.28, 8.32], [0.65, 4.21, 8.32], [3.88, 3.43, 8.85], [3.88, 0.41, 8.85], [1.59, 4.27, 9.67], [1.59, 7.21, 9.67], [2.92, 0.36, 10.17], [2.92, 3.47, 10.17], [2.48, 1.92, 10.45], [3.5, 4.11, 11.49], [3.5, 7.38, 11.49], [1.0, 5.74, 12.06], [3.58, 1.91, 13.24], [1.08, 3.55, 13.81], [1.08, 0.28, 13.81], [2.15, 5.74, 14.83], [1.67, 7.29, 15.12], [1.67, 4.2, 15.12], [2.99, 3.38, 15.62], [2.99, 0.45, 15.62], [0.7, 4.28, 16.44], [0.7, 7.21, 16.44], [3.96, 0.37, 16.93], [3.96, 3.46, 16.93], [4.44, 1.91, 17.23], [3.37, 4.11, 18.25], [3.37, 7.38, 18.25], [1.29, 5.74, 18.82], [3.29, 1.91, 20.0], [1.2, 3.57, 20.65], [1.19, 0.24, 20.64], [0.13, 5.79, 21.7], [0.61, 7.32, 21.99], [0.6, 4.24, 21.93], [3.83, 3.37, 22.47], [3.81, 0.46, 22.46], [1.54, 4.31, 23.28], [1.57, 7.25, 23.34], [2.84, 0.4, 23.75], [2.84, 3.44, 23.75], [2.3, 1.92, 24.02], [3.39, 4.04, 25.11], [3.49, 7.3, 25.11], [0.95, 5.67, 25.55], [3.26, 9.57, 6.72], [1.18, 11.08, 7.07], [1.18, 8.07, 7.06], [0.2, 13.4, 8.04], [0.65, 14.93, 8.32], [0.65, 11.87, 8.32], [3.88, 11.09, 8.85], [3.88, 8.06, 8.85], [1.59, 11.93, 9.67], [1.59, 14.87, 9.67], [2.92, 8.02, 10.17], [2.92, 11.13, 10.17], [2.48, 9.57, 10.45], [3.5, 11.76, 11.49], [3.5, 15.04, 11.49], [1.0, 13.4, 12.06], [3.58, 9.57, 13.24], [1.08, 11.21, 13.81], [1.08, 7.94, 13.81], [2.15, 13.4, 14.83], [1.67, 14.94, 15.12], [1.67, 11.86, 15.12], [2.99, 11.03, 15.62], [2.99, 8.11, 15.62], [0.7, 11.94, 16.44], [0.7, 14.86, 16.44], [3.96, 8.03, 16.93], [3.96, 11.11, 16.93], [4.44, 9.57, 17.23], [3.37, 11.76, 18.25], [3.37, 15.04, 18.25], [1.29, 13.4, 18.82], [3.29, 9.57, 20.0], [1.22, 11.17, 20.73], [1.19, 7.99, 20.7], [0.13, 13.35, 21.75], [0.59, 14.91, 21.93], [0.63, 11.82, 22.02], [3.91, 11.04, 22.64], [3.9, 8.13, 22.54], [1.57, 11.89, 23.38], [1.53, 14.86, 23.28], [2.92, 8.03, 23.82], [2.92, 11.11, 23.91], [2.45, 9.56, 24.24], [3.42, 11.83, 25.24], [3.39, 15.11, 25.11], [0.88, 13.5, 25.5], [7.84, 1.92, 6.72], [5.77, 3.42, 7.07], [5.76, 0.41, 7.06], [4.78, 5.74, 8.04], [5.23, 7.28, 8.32], [5.23, 4.21, 8.32], [8.46, 3.43, 8.85], [8.46, 0.41, 8.85], [6.17, 4.27, 9.67], [6.17, 7.21, 9.67], [7.5, 0.36, 10.17], [7.5, 3.47, 10.17], [7.06, 1.92, 10.45], [8.08, 4.11, 11.49], [8.08, 7.38, 11.49], [5.58, 5.74, 12.06], [8.17, 1.91, 13.24], [5.66, 3.55, 13.81], [5.66, 0.28, 13.81], [6.73, 5.74, 14.83], [6.25, 7.29, 15.12], [6.25, 4.2, 15.12], [7.57, 3.38, 15.62], [7.57, 0.45, 15.62], [5.28, 4.28, 16.44], [5.28, 7.21, 16.44], [8.54, 0.37, 16.93], [8.54, 3.46, 16.93], [9.02, 1.91, 17.23], [7.95, 4.11, 18.25], [7.95, 7.38, 18.25], [5.87, 5.74, 18.82], [7.87, 1.91, 20.0], [5.74, 3.55, 20.65], [5.72, 0.27, 20.64], [4.7, 5.75, 21.77], [5.21, 7.28, 22.02], [5.16, 4.19, 21.95], [8.44, 3.41, 22.42], [8.42, 0.42, 22.41], [6.12, 4.22, 23.28], [6.17, 7.16, 23.37], [7.47, 0.39, 23.72], [7.5, 3.46, 23.74], [7.07, 1.92, 24.09], [8.05, 4.14, 25.07], [8.13, 7.51, 25.18], [5.42, 5.58, 25.45], [7.84, 9.57, 6.72], [5.77, 11.08, 7.07], [5.76, 8.07, 7.06], [4.78, 13.4, 8.04], [5.23, 14.93, 8.32], [5.23, 11.87, 8.32], [8.46, 11.09, 8.85], [8.46, 8.06, 8.85], [6.17, 11.93, 9.67], [6.17, 14.87, 9.67], [7.5, 8.02, 10.17], [7.5, 11.13, 10.17], [7.06, 9.57, 10.45], [8.08, 11.76, 11.49], [8.08, 15.04, 11.49], [5.58, 13.4, 12.06], [8.17, 9.57, 13.24], [5.66, 11.21, 13.81], [5.66, 7.94, 13.81], [6.73, 13.4, 14.83], [6.25, 14.94, 15.12], [6.25, 11.86, 15.12], [7.57, 11.03, 15.62], [7.57, 8.11, 15.62], [5.28, 11.94, 16.44], [5.28, 14.86, 16.44], [8.54, 8.03, 16.93], [8.54, 11.11, 16.93], [9.02, 9.57, 17.23], [7.95, 11.76, 18.25], [7.95, 15.04, 18.25], [5.87, 13.4, 18.82], [7.87, 9.57, 20.0], [5.77, 11.2, 20.75], [5.81, 7.93, 20.72], [4.68, 13.39, 21.78], [5.14, 14.95, 21.94], [5.2, 11.86, 22.05], [8.46, 11.01, 22.55], [8.45, 8.12, 22.54], [6.19, 11.99, 23.37], [6.1, 14.94, 23.28], [7.46, 8.06, 23.84], [7.47, 11.07, 23.84], [6.88, 9.57, 24.05], [8.12, 11.63, 25.19], [8.01, 15.01, 25.05], [5.44, 13.55, 25.44], [2.22, 7.71, 36.48], [2.64, 5.62, 33.56], [1.62, 8.7, 29.15], [3.22, 5.75, 28.84], [4.72, 10.49, 36.48], [5.13, 8.4, 33.56], [4.62, 10.24, 30.46], [4.14, 9.02, 26.55], [5.55, 6.32, 36.48], [5.97, 4.22, 33.56], [5.68, 6.58, 30.77], [6.72, 4.07, 28.65], [8.05, 9.1, 36.48], [8.47, 7.01, 33.56], [7.92, 9.24, 30.82], [7.58, 7.72, 27.57], [1.39, 11.89, 36.48], [1.8, 9.79, 33.56], [1.18, 11.81, 30.72], [0.42, 9.58, 25.59], [3.88, 14.67, 36.48], [4.3, 12.58, 33.56], [3.55, 14.57, 30.64], [3.17, 11.87, 27.77], [7.22, 13.28, 36.48], [7.63, 11.19, 33.56], [6.84, 13.03, 30.72], [7.54, 11.3, 27.63], [0.55, 0.75, 36.48], [0.97, 13.97, 33.56], [1.13, 2.75, 29.11], [0.38, 14.8, 29.27], [3.05, 3.53, 36.48], [3.47, 1.44, 33.56], [4.06, 2.98, 30.67], [3.43, 1.94, 26.36], [6.38, 2.14, 36.48], [6.8, 0.05, 33.56], [7.47, 1.92, 31.04], [5.97, 0.35, 28.62], [8.88, 4.92, 36.48], [0.14, 2.83, 33.56], [0.1, 5.61, 30.57], [8.2, 1.88, 26.23]], "relaxed_positions_A": [[3.26, 1.92, 6.72], [1.18, 3.42, 7.07], [1.18, 0.41, 7.06], [0.2, 5.74, 8.04], [0.65, 7.28, 8.32], [0.65, 4.21, 8.32], [3.88, 3.43, 8.85], [3.88, 0.41, 8.85], [1.59, 4.27, 9.67], [1.59, 7.21, 9.67], [2.92, 0.36, 10.17], [2.92, 3.47, 10.17], [2.48, 1.92, 10.45], [3.5, 4.11, 11.49], [3.5, 7.38, 11.49], [1.0, 5.74, 12.06], [3.58, 1.91, 13.24], [1.08, 3.55, 13.81], [1.08, 0.28, 13.81], [2.15, 5.74, 14.83], [1.67, 7.29, 15.12], [1.67, 4.2, 15.12], [2.99, 3.38, 15.62], [2.99, 0.45, 15.62], [0.7, 4.28, 16.44], [0.7, 7.21, 16.44], [3.96, 0.37, 16.93], [3.96, 3.46, 16.93], [4.44, 1.91, 17.23], [3.37, 4.11, 18.25], [3.37, 7.38, 18.25], [1.29, 5.74, 18.82], [3.29, 1.91, 20.0], [1.19, 3.54, 20.57], [1.2, 0.27, 20.56], [0.15, 5.75, 21.57], [0.62, 7.29, 21.87], [0.6, 4.2, 21.87], [3.82, 3.39, 22.35], [3.84, 0.44, 22.35], [1.55, 4.29, 23.21], [1.56, 7.23, 23.21], [2.89, 0.38, 23.68], [2.87, 3.44, 23.68], [2.37, 1.91, 23.93], [3.46, 4.07, 25.0], [3.49, 7.33, 24.99], [0.89, 5.73, 25.55], [3.26, 9.57, 6.72], [1.18, 11.08, 7.07], [1.18, 8.07, 7.06], [0.2, 13.4, 8.04], [0.65, 14.93, 8.32], [0.65, 11.87, 8.32], [3.88, 11.09, 8.85], [3.88, 8.06, 8.85], [1.59, 11.93, 9.67], [1.59, 14.87, 9.67], [2.92, 8.02, 10.17], [2.92, 11.13, 10.17], [2.48, 9.57, 10.45], [3.5, 11.76, 11.49], [3.5, 15.04, 11.49], [1.0, 13.4, 12.06], [3.58, 9.57, 13.24], [1.08, 11.21, 13.81], [1.08, 7.94, 13.81], [2.15, 13.4, 14.83], [1.67, 14.94, 15.12], [1.67, 11.86, 15.12], [2.99, 11.03, 15.62], [2.99, 8.11, 15.62], [0.7, 11.94, 16.44], [0.7, 14.86, 16.44], [3.96, 8.03, 16.93], [3.96, 11.11, 16.93], [4.44, 9.57, 17.23], [3.37, 11.76, 18.25], [3.37, 15.04, 18.25], [1.29, 13.4, 18.82], [3.29, 9.57, 20.0], [1.21, 11.19, 20.56], [1.21, 7.94, 20.57], [0.16, 13.38, 21.56], [0.62, 14.93, 21.87], [0.62, 11.84, 21.87], [3.88, 11.04, 22.39], [3.86, 8.08, 22.37], [1.57, 11.89, 23.2], [1.57, 14.84, 23.2], [2.91, 8.02, 23.7], [2.92, 11.11, 23.71], [2.47, 9.56, 24.02], [3.48, 11.82, 25.0], [3.48, 15.06, 24.99], [0.95, 13.38, 25.5], [7.84, 1.92, 6.72], [5.77, 3.42, 7.07], [5.76, 0.41, 7.06], [4.78, 5.74, 8.04], [5.23, 7.28, 8.32], [5.23, 4.21, 8.32], [8.46, 3.43, 8.85], [8.46, 0.41, 8.85], [6.17, 4.27, 9.67], [6.17, 7.21, 9.67], [7.5, 0.36, 10.17], [7.5, 3.47, 10.17], [7.06, 1.92, 10.45], [8.08, 4.11, 11.49], [8.08, 7.38, 11.49], [5.58, 5.74, 12.06], [8.17, 1.91, 13.24], [5.66, 3.55, 13.81], [5.66, 0.28, 13.81], [6.73, 5.74, 14.83], [6.25, 7.29, 15.12], [6.25, 4.2, 15.12], [7.57, 3.38, 15.62], [7.57, 0.45, 15.62], [5.28, 4.28, 16.44], [5.28, 7.21, 16.44], [8.54, 0.37, 16.93], [8.54, 3.46, 16.93], [9.02, 1.91, 17.23], [7.95, 4.11, 18.25], [7.95, 7.38, 18.25], [5.87, 5.74, 18.82], [7.87, 1.91, 20.0], [5.75, 3.52, 20.55], [5.77, 0.28, 20.56], [4.72, 5.73, 21.57], [5.19, 7.27, 21.88], [5.17, 4.18, 21.86], [8.43, 3.39, 22.35], [8.44, 0.42, 22.34], [6.12, 4.21, 23.19], [6.16, 7.18, 23.2], [7.5, 0.36, 23.68], [7.48, 3.45, 23.69], [7.07, 1.9, 24.01], [8.03, 4.17, 24.97], [8.11, 7.41, 24.97], [5.48, 5.68, 25.45], [7.84, 9.57, 6.72], [5.77, 11.08, 7.07], [5.76, 8.07, 7.06], [4.78, 13.4, 8.04], [5.23, 14.93, 8.32], [5.23, 11.87, 8.32], [8.46, 11.09, 8.85], [8.46, 8.06, 8.85], [6.17, 11.93, 9.67], [6.17, 14.87, 9.67], [7.5, 8.02, 10.17], [7.5, 11.13, 10.17], [7.06, 9.57, 10.45], [8.08, 11.76, 11.49], [8.08, 15.04, 11.49], [5.58, 13.4, 12.06], [8.17, 9.57, 13.24], [5.66, 11.21, 13.81], [5.66, 7.94, 13.81], [6.73, 13.4, 14.83], [6.25, 14.94, 15.12], [6.25, 11.86, 15.12], [7.57, 11.03, 15.62], [7.57, 8.11, 15.62], [5.28, 11.94, 16.44], [5.28, 14.86, 16.44], [8.54, 8.03, 16.93], [8.54, 11.11, 16.93], [9.02, 9.57, 17.23], [7.95, 11.76, 18.25], [7.95, 15.04, 18.25], [5.87, 13.4, 18.82], [7.87, 9.57, 20.0], [5.78, 11.21, 20.57], [5.78, 7.93, 20.57], [4.72, 13.4, 21.59], [5.18, 14.95, 21.87], [5.2, 11.86, 21.89], [8.44, 11.04, 22.33], [8.43, 8.1, 22.33], [6.17, 11.96, 23.2], [6.14, 14.9, 23.19], [7.48, 8.03, 23.66], [7.49, 11.1, 23.66], [6.98, 9.57, 23.91], [8.13, 11.71, 24.97], [8.07, 14.97, 24.97], [5.51, 13.43, 25.48], [2.32, 7.66, 37.38], [2.74, 5.57, 34.46], [1.3, 8.97, 29.17], [3.43, 6.05, 29.15], [4.82, 10.45, 37.38], [5.24, 8.35, 34.46], [4.43, 9.77, 31.21], [3.66, 9.39, 26.36], [5.65, 6.27, 37.38], [6.07, 4.18, 34.46], [5.82, 6.22, 31.74], [6.76, 3.99, 28.97], [8.15, 9.05, 37.38], [8.57, 6.96, 34.46], [8.02, 9.12, 31.76], [6.89, 7.74, 28.75], [1.49, 11.84, 37.38], [1.9, 9.75, 34.46], [1.07, 11.86, 31.54], [-0.72, 9.55, 26.1], [3.99, 14.62, 37.38], [4.4, 12.53, 34.46], [3.08, 14.92, 31.46], [3.44, 12.32, 28.91], [7.32, 13.23, 37.38], [7.73, 11.14, 34.46], [6.51, 13.22, 31.59], [7.37, 11.39, 28.84], [0.65, 0.7, 37.38], [1.07, 13.92, 34.46], [1.28, 2.68, 29.09], [0.04, 14.69, 29.38], [3.15, 3.48, 37.38], [3.57, 1.39, 34.46], [3.91, 3.18, 31.43], [3.46, 1.92, 26.31], [6.48, 2.09, 37.38], [6.9, -0.0, 34.46], [7.63, 1.88, 31.63], [5.54, 0.47, 29.02], [8.98, 4.88, 37.38], [0.24, 2.78, 34.46], [0.36, 5.56, 31.2], [8.04, 1.76, 26.32]], "largest_force_eV_per_A": 0.043}, "notes_on_the_results": {"warnings": ["The joined cell has rearranged, moving an atom of Na in Na by 3.6 Å, and another search could end elsewhere.", "Relaxation hadn't settled in the joined cell (0.04 eV/Å)."]}, "run_times": ["structure search with the learned potential PET-MAD and D3 (236 atoms): 892 s on 16 vCPUs (AMD EPYC).", "r²SCAN+rVV10 potentials and edges of a bulk crystal in our DFT code (32 atoms): 9 s on 16 vCPUs (AMD EPYC).", "HSE06 band edges of a bulk crystal in our DFT code (32 atoms): 20 s on 60 vCPUs (Intel Xeon).", "r²SCAN+rVV10 relaxation of a slab in our DFT code, 3 runs (236 atoms): 4,503 to 9,275 s each on 16 vCPUs (Intel Xeon).", "r²SCAN+rVV10 single point of a slab in our DFT code (236 atoms): 4,369 s on 16 vCPUs (Intel Xeon).", "r²SCAN+rVV10 relaxation of a slab in our DFT code, 2 runs (44 to 192 atoms): 63 to 317 s each on 16 vCPUs (Intel Xeon).", "r²SCAN+rVV10 single point of a slab in our DFT code, 2 runs (44 to 192 atoms): 36 to 191 s each on 16 vCPUs (Intel Xeon)."]}